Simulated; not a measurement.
{"series": "Core-level shifts of the host's atoms around a guest on a site of In next to P on a site of In in zinc-blende InP", "what_changes": "the guest and the charge, and with them at times the shape or the kind of site", "about": "These values are gathered from the members' own records, and the series may have further members that aren't given here. A pair of members is compared in the methods that have both. The methods disagree on it if two put it in opposite orders, each by more than any stated margin, and it's otherwise too close to tell if one is within that margin. Signs are counted likewise. A percentage is null where the mean size is within the margin. Agreement between methods doesn't show that they're right.", "quantities": [{"quantity": "the P 2p shift of any P that is bonded to H, or else of the defect's own P, or else of the one whose bonds it changes most, or if our count of bonds finds none, of the one within 5.5 Å that has the largest initial-state shift, against its own site in the perfect crystal (or, if it's on none, the mean of the sites), in eV", "methods_and_checks": ["Each is a ΔSCF shift in VASP, with a whole core hole, on r²SCAN's structure in a cell of 216 sites, and is positive for a higher binding energy. A small v is a vacancy. This method missed its lab check: r²SCAN's shifts of hosts' atoms were a mean 56% off those measured for the same bonds at surfaces, at interfaces and in films, mostly too large at charged defects and too small at neutral ones, and its shifts of guests were 89% off. That of Si–H in silicon had the wrong sign, and no metal's line was checked. In our tests on a few gas molecules, the frozen core of this PAW file for P made P 2p shifts about 8% larger than all-electron ΔSCF's in PySCF. With one k-point, atoms that should be alike beside a deep defect in silicon can differ in their places and shifts, and the most shifted of them is the one given. This host's narrow gap probably gives it the same error."], "members": [{"member": "Be_In–P_In(+1)", "note": "The P is part of the defect itself, on no site of P's own or sharing one, and has 4 P at 2.24 to 2.26 Å.", "r²SCAN": 3.49, "HSE06": 3.53, "PBEsol": 3.12}, {"member": "Be_In–P_In(-1)", "note": "The P is part of the defect itself, on no site of P's own or sharing one, and has 4 P at 2.29 to 2.85 Å. Another P shifts the other way, by -0.99 eV in r²SCAN.", "r²SCAN": 1.35, "HSE06": 1.36, "PBEsol": 1.2}, {"member": "Cd_In–P_In(+1)", "note": "The P is part of the defect itself, on no site of P's own or sharing one, and has 4 P at 2.21 to 2.25 Å.", "r²SCAN": 3.5, "HSE06": 3.55, "PBEsol": 3.12}, {"member": "Cd_In–P_In(-1)", "note": "The P is part of the defect itself, on no site of P's own or sharing one, and has 3 P at 2.21 to 2.26 Å. Another P shifts the other way, by -0.82 eV in r²SCAN.", "r²SCAN": 1.38, "HSE06": 1.38, "PBEsol": 1.2}, {"member": "Mg_In–P_In(+1)", "note": "The P is part of the defect itself, on no site of P's own or sharing one, and has 4 P at 2.21 to 2.25 Å.", "r²SCAN": 3.54, "HSE06": 3.58, "PBEsol": 3.15}, {"member": "Mg_In–P_In(-1)", "note": "The P is part of the defect itself, on no site of P's own or sharing one, and has 3 P at 2.21 to 2.26 Å. Another P shifts the other way, by -0.84 eV in r²SCAN.", "r²SCAN": 1.41, "HSE06": 1.41, "PBEsol": 1.24}, {"member": "P_In–Si_In(+1)", "note": "The P is part of the defect itself, on no site of P's own or sharing one, and has 3 P at 2.24 to 2.27 Å.", "r²SCAN": 1.91, "HSE06": 1.9, "PBEsol": 1.72}, {"member": "P_In–Sn_In(+1)", "note": "The P is part of the defect itself, on no site of P's own or sharing one, and has 3 P at 2.24 Å.", "r²SCAN": 1.89, "HSE06": 1.89, "PBEsol": 1.7}], "agreement": {"margin": 0.1, "all methods": {"on_each_member's_sign": {"agree": 8, "disagree": 0}, "on_each_pair's_order": {"agree": 21, "disagree": 0, "too_close_to_tell": 7}}, "HSE06 against r²SCAN": {"on_each_member's_sign": {"agree": 8, "disagree": 0}, "on_each_pair's_order": {"agree": 21, "disagree": 0, "too_close_to_tell": 7}, "mean_difference": 0.0162, "mean_absolute_difference_as_percent_of_the_mean_size": 0.8, "mean_absolute_difference_in_changes_between_members_as_percent_of_their_mean_size": 2.3}, "PBEsol against r²SCAN": {"on_each_member's_sign": {"agree": 8, "disagree": 0}, "on_each_pair's_order": {"agree": 21, "disagree": 0, "too_close_to_tell": 7}, "mean_difference": -0.253, "mean_absolute_difference_as_percent_of_the_mean_size": 10.9, "mean_absolute_difference_in_changes_between_members_as_percent_of_their_mean_size": 10.3}}}, {"quantity": "the In 3d shift of the defect's own In, or else of the one whose bonds it changes most, or if our count of bonds finds none, of the one within 5.5 Å that has the largest initial-state shift, against its own site in the perfect crystal (or, if it's on none, the mean of the sites), in eV", "methods_and_checks": ["Each is a ΔSCF shift in VASP, with a whole core hole, on r²SCAN's structure in a cell of 216 sites, and is positive for a higher binding energy. A small v is a vacancy. This method missed its lab check: r²SCAN's shifts of hosts' atoms were a mean 56% off those measured for the same bonds at surfaces, at interfaces and in films, mostly too large at charged defects and too small at neutral ones, and its shifts of guests were 89% off. That of Si–H in silicon had the wrong sign, and no metal's line was checked. With one k-point, atoms that should be alike beside a deep defect in silicon can differ in their places and shifts, and the most shifted of them is the one given. This host's narrow gap probably gives it the same error."], "members": [{"member": "Be_In–P_In(+1)", "note": "The In is on or near a site of its own, 4.2 Å from the nearest part of the defect, and has 4 P at 2.54 to 2.68 Å. It was chosen for its initial-state shift.", "r²SCAN": 0.4, "HSE06": 0.42, "PBEsol": 0.36}, {"member": "Cd_In–P_In(+1)", "note": "The In is on or near a site of its own, 4.1 Å from the nearest part of the defect, and has 4 P at 2.54 to 2.66 Å. It was chosen for its initial-state shift.", "r²SCAN": 0.39, "HSE06": 0.41, "PBEsol": 0.35}, {"member": "Mg_In–P_In(+1)", "note": "The In is on or near a site of its own, 4.1 Å from the nearest part of the defect, and has 4 P at 2.54 to 2.67 Å. It was chosen for its initial-state shift.", "r²SCAN": 0.4, "HSE06": 0.42, "PBEsol": 0.36}, {"member": "P_In–Si_In(+1)", "note": "The In is on or near a site of its own, 4.1 Å from the nearest part of the defect, and has 4 P at 2.54 to 2.64 Å. It was chosen for its initial-state shift.", "r²SCAN": 0.45, "HSE06": 0.47, "PBEsol": 0.41}, {"member": "P_In–Sn_In(+1)", "note": "The In is on or near a site of its own, 4.1 Å from the nearest part of the defect, and has 4 P at 2.54 to 2.62 Å. It was chosen for its initial-state shift.", "r²SCAN": 0.37, "HSE06": 0.4, "PBEsol": 0.34}], "agreement": {"margin": 0.1, "all methods": {"on_each_member's_sign": {"agree": 5, "disagree": 0}, "on_each_pair's_order": {"agree": 0, "disagree": 0, "too_close_to_tell": 10}}, "HSE06 against r²SCAN": {"on_each_member's_sign": {"agree": 5, "disagree": 0}, "on_each_pair's_order": {"agree": 0, "disagree": 0, "too_close_to_tell": 10}, "mean_difference": 0.022, "mean_absolute_difference_as_percent_of_the_mean_size": 5.5, "mean_absolute_difference_in_changes_between_members_as_percent_of_their_mean_size": null}, "PBEsol against r²SCAN": {"on_each_member's_sign": {"agree": 5, "disagree": 0}, "on_each_pair's_order": {"agree": 0, "disagree": 0, "too_close_to_tell": 10}, "mean_difference": -0.038, "mean_absolute_difference_as_percent_of_the_mean_size": 9.5, "mean_absolute_difference_in_changes_between_members_as_percent_of_their_mean_size": null}}}]}